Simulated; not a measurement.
{"formula": "BaV2F12", "space_group": "C2", "property": "phonon spectrum", "method": {"name": "harmonic phonons by finite displacements in r²SCAN+rVV10", "program": "The DFT code for the forces and phonopy 4.13 for the interpolation, with our own scripts for the force constants and sums", "known_error": "In our tests of r²SCAN on insulators without moments, the highest optical frequency at Γ, without any longitudinal shift, was typically 1.3% from the measured one (91 crystals) and the entropy at 298 K 1.2% (62), with nine in ten within about 6 and 4%, but one soft polar mode was 30% too low."}, "notes": ["The force constants are from frozen waves at 6 distinct wavevectors, on a superlattice that is at least 9 Å across.", "The LO–TO splitting is from Born charges and ε∞ found by perturbation theory with r²SCAN.", "The optical frequencies at Γ are without the shift of the longitudinal modes.", "The sums over the modes are given whether or not the crystal survives to each temperature, and leave out anharmonicity and thermal expansion.", "An instability between the calculated wavevectors could be missed, as could a weak one to a uniform strain.", "The Debye temperature is that of a Debye spectrum with the same mean frequency, and can lie far from the usual one, which rests on the sound waves.", "The dispersion's lines are in the reciprocal axes of the conventional cell, and run from Γ up to the wave that doubles the primitive cell. A point with * is interpolated, which is least sure for the lowest branches, and can make a real mode imaginary. At ζ = 0 the longitudinal modes have their shift for that direction. On a superlattice under 10 Å across, a low mode with * can be off by half or more, as one was in our test of HfVGe. Here the interpolation may well make the lowest modes too soft.", "Wavevectors q are in the reciprocal axes of the conventional cell. After ≡ comes the shortest equivalent one.", "The remaining notes are on the crystal's structure and ground state.", "The gap of a halide in r²SCAN+rVV10 is typically 25 to 35% too narrow, by our tests."], "caution": "Some of these results are doubtful; see the notes after them.", "values": {"has_imaginary_modes": null, "highest_frequency_cm-1": 807, "optical_frequencies_at_gamma_cm-1": [47, 60, 72, 84, 92, 99, 99, 114, 114, 117, 128, 149, 164, 170, 187, 195, 205, 210, 285, 289, 294, 298, 304, 317, 328, 345, 349, 356, 358, 361, 434, 454, 496, 518, 633, 649, 654, 661, 730, 742, 747, 802], "highest_longitudinal_frequency_at_gamma_cm-1": 807, "frequencies_at_zone_boundary_cm-1": {"q = (0, 0, 1/2)": [6, 20, 44, 47, 51, 74, 80, 88, 102, 106, 108, 112, 117, 123, 161, 168, 171, 191, 191, 207, 208, 287, 287, 296, 297, 312, 316, 340, 344, 353, 356, 358, 361, 436, 454, 517, 518, 648, 649, 660, 661, 733, 740, 802, 803], "q = (1, 0, 0) ≡ (0, 1, 0)": [30, 54, 57, 65, 77, 77, 84, 88, 97, 99, 111, 119, 119, 127, 144, 178, 189, 190, 197, 208, 212, 291, 297, 302, 304, 305, 314, 316, 337, 343, 350, 362, 381, 442, 473, 490, 517, 628, 645, 684, 688, 739, 763, 766, 805], "q = (1, 0, 1/2) ≡ (0, 1, 1/2)": [39, 52, 57, 64, 65, 83, 88, 92, 92, 106, 107, 114, 120, 132, 134, 184, 186, 192, 195, 210, 210, 292, 297, 302, 304, 307, 313, 319, 336, 347, 347, 362, 381, 442, 472, 496, 514, 635, 642, 681, 692, 749, 757, 776, 791], "q = (1/2, 1/2, 0)": [43, 56, 65, 73, 75, 79, 84, 92, 99, 102, 108, 114, 116, 126, 140, 172, 179, 189, 190, 202, 207, 296, 300, 303, 308, 310, 316, 321, 334, 340, 344, 363, 374, 438, 472, 503, 512, 635, 645, 674, 714, 734, 752, 762, 793], "q = (1/2, 1/2, 1/2)": [46, 53, 66, 69, 72, 81, 86, 92, 99, 102, 110, 114, 117, 128, 132, 175, 178, 188, 191, 203, 206, 297, 299, 304, 308, 310, 317, 324, 335, 340, 343, 363, 374, 438, 472, 503, 512, 638, 644, 675, 719, 739, 749, 763, 786]}, "dispersion_cm-1": {"(ζ, 0, 0)": {"ζ = 0": [0, 0, 0, 47, 60, 77, 84, 93, 99, 100, 114, 117, 122, 128, 149, 164, 170, 187, 195, 205, 210, 289, 293, 297, 298, 310, 317, 329, 345, 349, 356, 361, 366, 451, 454, 497, 518, 633, 649, 661, 691, 736, 742, 792, 802], "ζ = 1/2*": [45, 53, 65, 68, 77, 80, 86, 94, 96, 102, 108, 115, 120, 124, 140, 173, 180, 188, 191, 200, 206, 296, 299, 300, 308, 315, 315, 321, 336, 338, 344, 362, 374, 441, 465, 503, 513, 634, 645, 694, 699, 736, 757, 762, 786], "ζ = 1": [30, 54, 57, 65, 77, 77, 84, 88, 97, 99, 111, 119, 119, 127, 144, 178, 189, 190, 197, 208, 212, 291, 297, 302, 304, 305, 314, 316, 337, 343, 350, 362, 381, 442, 473, 490, 517, 628, 645, 684, 688, 739, 763, 766, 805]}, "(0, ζ, 0)": {"ζ = 0": [0, 0, 0, 47, 61, 72, 92, 92, 99, 100, 114, 114, 128, 132, 149, 164, 170, 187, 196, 205, 210, 285, 294, 295, 304, 305, 318, 328, 345, 349, 356, 358, 376, 434, 467, 496, 522, 633, 654, 657, 676, 730, 747, 797, 805], "ζ = 1/2*": [18, 32, 56, 66, 70, 70, 86, 89, 93, 95, 113, 115, 122, 139, 139, 172, 182, 188, 196, 206, 211, 288, 296, 299, 303, 305, 316, 323, 341, 346, 353, 361, 379, 438, 470, 493, 520, 630, 652, 672, 682, 738, 750, 780, 805], "ζ = 1": [30, 54, 57, 65, 77, 77, 84, 88, 97, 99, 111, 119, 119, 127, 144, 178, 189, 190, 197, 208, 212, 291, 297, 302, 304, 305, 314, 316, 337, 343, 350, 362, 381, 442, 473, 490, 517, 628, 645, 684, 688, 739, 763, 766, 805]}, "(0, 0, ζ)": {"ζ = 0": [0, 0, 0, 47, 60, 73, 84, 92, 99, 100, 114, 117, 117, 128, 156, 167, 170, 187, 195, 205, 210, 285, 289, 296, 298, 310, 317, 339, 345, 353, 356, 358, 361, 436, 454, 518, 518, 649, 649, 661, 661, 731, 742, 802, 803], "ζ = 1/4*": [4, 13, 29, 47, 56, 73, 82, 92, 98, 103, 112, 115, 117, 125, 158, 168, 170, 188, 194, 206, 209, 286, 289, 296, 297, 311, 317, 339, 345, 353, 356, 359, 361, 436, 454, 518, 518, 648, 649, 661, 661, 732, 741, 802, 803], "ζ = 1/2": [6, 20, 44, 47, 51, 74, 80, 88, 102, 106, 108, 112, 117, 123, 161, 168, 171, 191, 191, 207, 208, 287, 287, 296, 297, 312, 316, 340, 344, 353, 356, 358, 361, 436, 454, 517, 518, 648, 649, 660, 661, 733, 740, 802, 803]}}, "density_of_states": {"bin_width_cm-1": 50, "percent_of_modes": [4, 16, 13, 9, 4, 5, 16, 5, 2, 3, 4, 0, 4, 4, 4, 6, 0]}, "mean_frequency_cm-1": 312, "mean_frequency_by_element_cm-1": {"Ba": 93, "V": 391, "F": 317}, "debye_temperature_of_the_mean_frequency_K": 598, "widest_gap_cm-1": 106, "branch_groups": [{"branches": 21, "range_cm-1": [0, 212], "kinetic_energy_percent": {"F": 76, "Ba": 14}}, {"branches": 12, "range_cm-1": [285, 381], "kinetic_energy_percent": {"F": 86, "V": 13}}, {"branches": 2, "range_cm-1": [434, 473], "kinetic_energy_percent": {"F": 95}}, {"branches": 2, "range_cm-1": [490, 522], "kinetic_energy_percent": {"F": 95}}, {"branches": 4, "range_cm-1": [628, 719], "kinetic_energy_percent": {"F": 76, "V": 24}}, {"branches": 4, "range_cm-1": [730, 807], "kinetic_energy_percent": {"F": 70, "V": 30}}], "zero_point_energy_meV_per_atom": 58.0, "vibrational_free_energy_meV_per_atom": {"50 K": 57, "100 K": 54, "200 K": 40, "298 K": 18, "600 K": -88, "1000 K": -285}, "vibrational_entropy_J_per_K_mol_atoms": {"50 K": 3.3, "100 K": 8.7, "200 K": 18.2, "298 K": 25.5, "600 K": 40.8, "1000 K": 53.1}, "isochoric_heat_capacity_J_per_K_mol_atoms": {"50 K": 5.4, "100 K": 10.5, "200 K": 16.7, "298 K": 19.9, "600 K": 23.3, "1000 K": 24.3}, "isochoric_specific_heat_at_298_K_J_per_g_K": 0.64, "mean_on_site_force_constant_N_per_m": {"Ba": 92, "V": 688, "F": 163}, "rms_displacement_along_one_axis_at_298_K_Å": null, "rms_displacement_along_one_axis_at_0_K_Å": null, "rms_displacement_by_axis_at_298_K_Å": null}, "structure": {"cell": {"a": 4.798, "b": 9.317, "c": 9.569, "beta": 100.89}, "sites": [["Ba", "2a", 0, 0, 0], ["V", "4c", 0.0091, 0.3045, 0.7324], ["F", "4c", 0.0845, 0.4492, 0.1508], ["F", "4c", 0.1315, 0.1642, 0.6443], ["F", "4c", 0.1946, 0.9138, 0.281], ["F", "4c", 0.2116, 0.3752, 0.4126], ["F", "4c", 0.2343, 0.2402, 0.9044], ["F", "4c", 0.2412, 0.6986, 0.787]], "relaxed_in": "r²SCAN+rVV10", "starting_structure": "a guess, made by putting other elements into another crystal's structure, and relaxing or resizing it with learned potentials"}, "ground_state": {"method": "r²SCAN+rVV10", "program": "dft", "energy_above_hull_meV_per_atom": 0, "magnetic_order": "none"}, "notes_on_the_results": {"notes": ["No mode is imaginary at the wavevectors that were calculated. Between them the interpolation dips to 13i cm⁻¹ in a few modes, which is probably its own error. Calculated directly at q = (1/8, 1/8, 1/4), where it gave 7i, the lowest mode is 18 cm⁻¹.", "The mode of 6 cm⁻¹ at q = (0, 0, 1/2) is within the calculation's noise of zero, and so might be imaginary.", "The zone's boundary is listed only where a wave doubles the cell. The softest mode there has 48% of its kinetic energy on F, 31% on Ba and 22% on V, and moves the atoms mostly along b.", "The displacements are unsettled and may be far off, and the sums at 50 to 200 K are less sure than the rest, since they rest on the longest waves, which the interpolation makes too soft.", "The remaining notes are on the crystal's structure and ground state.", "The crystal's relaxation began in space group P1 with 15 atoms in the primitive cell, and ended within 0.03 Å of the higher symmetry of space group C2."]}, "run_times": {"this_property": ["r²SCAN+rVV10 single point (15 atoms, 96 k-points): 29 s on 4 vCPUs (AMD EPYC).", "r²SCAN+rVV10 single point, 255 runs: from 7 s (15 atoms, 96 k-points) to 87 s (120 atoms, 10 k-points) on 16 vCPUs, summing to 1.7 h.", "r²SCAN DFPT permittivity and Born charges with their ground state (15 atoms, 60 k-points, further k-points of its own for the field's response): 21 s on 16 vCPUs (AMD EPYC).", "phonopy, phonon spectrum and thermal properties from given force constants (15 atoms): 21 s on 4 vCPUs (Intel Xeon).", "phonopy, phonon density of states from given force constants (15 atoms): 8 s on 4 vCPUs (Intel Xeon).", "phonopy, phonon dispersion from given force constants (15 atoms): 1 s on 4 vCPUs (Intel Xeon).", "Together these used 28 vCPU-hours."]}}